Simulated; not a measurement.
{"property": "nucleation of a metal on a surface: a small cluster, flat against heaped", "metal": "Mo", "atoms": 4, "substrate": "Ru(0001)", "series": ["Mo clusters on Ru(0001), by the number of atoms", "Clusters of 4 atoms on Ru(0001), by the metal", "Clusters of 4 Mo atoms, by the substrate"], "slab": "The slab was cut from the bulk crystal, and its lowest 32 atoms are held. Its cell has 64 atoms.", "method": "Plane-wave PAW DFT in our DFT code, with a dipole correction, a 3×3 k-mesh and 0.15 eV of Gaussian smearing, from which the energies are extrapolated to none. r²SCAN+rVV10 (cutoff 450 eV) chose the structures. RPBE (420 eV) and PBEsol (420 eV) relaxed those again wherever they give a value, with no wider search. Each of these has its own lattice constant, with r²SCAN+rVV10's c/a. r²SCAN+rVV10 in VASP (600 eV) gives single points on r²SCAN+rVV10's structures, for which two starts of the spins were tried. In our DFT code each final energy had a search for lower electronic states with collinear spins, which doesn't try every magnetic order. There is no spin–orbit, zero-point or thermal term, and no vibrations were calculated. The free atom is in each method's lowest state, which needn't be the real atom's.", "search": "The learned potentials PET-MAD-S v1.6.0 and PET-OMat-S v1.0.0 (with D3) relaxed 200 random, grown and altered starts, and any that split or came within 4.3 Å of its periodic image was dropped. r²SCAN+rVV10 at 450 eV on a 2×2 k-mesh shifted off Γ began to relax 9 of their low structures, and went on with 4, of which 2 had the full settings. A potential also chose some of the relaxations' steps, but every structure here ends on DFT's own forces (at most 0.06 eV/Å, or 0.08 in the other relaxed methods).", "definitions": "A cluster is heaped if an atom sits on top of others, or stands over 1.2 Å above one and clearly further from the slab, so an upright one counts. Any other is called flat, and can be tilted, puckered or even three-dimensional. Either may be a saddle. One under which a bond of the slab has parted counts apart, as reacted. Reactions, alloying and defects weren't searched for. But for their difference, the energies are of the lower of flat and heaped, and a positive binding is a gain.", "known_errors": "This method missed our own marks against measurements. In r²SCAN+rVV10, dimers' binding on metals had a median error of 47% (0.09 eV; always guessing the measured median gives 34%), too strong in 6 of 14, with the right sign in 10 of 11 changes over 0.1 eV. Lone atoms' binding, nearly all on metals, had a median error of 26% (0.53 eV; always guessing the measured median gives 15%), too strong in 21 of 26, with the right sign in 48 of 62 changes over 0.1 eV. Whether the flat cluster of six is the lower gave the observed wetting in 50 of 59 pairs, and wrongly said 'wets' in 9 and 'does not wet' in 0, while guessing that metals alone are wetted gets 50. No nitride, silica or passivated face was among these. A search of twice the effort from another seed, on 25 random pairs of this sort, ended over 0.1 eV lower for 8 of 129 structures and as much higher for 1 (by at most 1.2 eV, or 11% of that one's binding against free atoms). It found 6 forms that the first hadn't, and missed 3. With a denser mesh (and a metal one layer thicker) or a wider sheet, the binding per atom of 12 clusters of four against free atoms moved by at most 0.09 eV (2%). Heaped less flat moved by at most 0.11 eV (10% of its mean size), but for one case whose new search missed the lowest heap, by 2.0 eV.", "energies_eV": {"heaped less flat, for the whole cluster (positive if flat is lower)": {"r²SCAN+rVV10": 1.09, "RPBE": 0.83, "PBEsol": 1.08}, "binding per atom, against lone adatoms": {"r²SCAN+rVV10": -0.01, "RPBE": 0.01, "PBEsol": 0.07}, "binding of the last atom, against a lone adatom": {"r²SCAN+rVV10": 0.02, "RPBE": 0.02, "PBEsol": 0.13}, "energy per atom over the bulk metal": {"r²SCAN+rVV10": 0.95, "RPBE": 0.85, "PBEsol": 0.95}, "binding per atom, against free atoms": {"r²SCAN+rVV10": 5.04, "RPBE": 4.8, "PBEsol": 6.17}, "binding against two clusters, of 2 and 2 atoms": {"r²SCAN+rVV10": 0.38, "RPBE": 0.38, "PBEsol": 0.59}}, "agreement_on_the_sign": {"heaped less flat, for the whole cluster (positive if flat is lower)": "all 3 methods agree", "binding per atom, against lone adatoms": "too close to tell, as a value is within 0.04 eV of zero"}, "changes_of_form": ["In r²SCAN+rVV10 in VASP the flat cluster gave no value.", "In r²SCAN+rVV10 in VASP the heaped cluster gave no value."], "structures_in_r²SCAN+rVV10": {"surface_cell_ang": [[10.79, 0.0], [5.39, 9.34]], "flat": {"shape": "planar", "raised_atoms": 0, "distances_between_neighbours_ang": [2.36, 2.53, 2.54, 2.87, 2.89], "each_atom's_nearest_in_the_slab_ang": ["Ru 2.46, Ru 2.46, Ru 2.58", "Ru 2.54, Ru 2.55, Ru 2.78", "Ru 2.54, Ru 2.55, Ru 2.78", "Ru 2.33, Ru 2.33, Ru 2.52"], "heights_over_the_clean_slab's_highest_atom_but_H_ang": [2.01, 2.18, 2.18, 1.83], "largest_move_of_a_slab_atom_but_H_ang": 0.14, "bader_charge_e": 1.34, "atoms'_Hirshfeld_moments_muB": [0.0, 0.0, 0.0, 0.0], "moment_of_the_cell_muB": 0.0, "work_function_eV": 3.81, "binding_within_the_cluster_lifted_off_and_frozen_eV": 5.11, "binding_of_that_frozen_cluster_to_the_slab_eV": 15.05, "distance_to_its_periodic_image_ang": 7.0, "atoms_from_its_middle_ang": ["Mo -2.02 -1.16 -0.04", "Mo -0.66 0.98 0.13", "Mo 0.51 -1.07 0.13", "Mo 2.18 1.26 -0.22"], "nearest_slab_atoms_ang": ["Ru 2.00 2.81 -1.94", "Ru 3.43 0.33 -1.94", "Ru -2.05 0.41 -1.93", "Ru -0.67 -1.98 -1.93", "Ru 0.62 0.36 -1.98", "Ru -3.45 -1.99 -2.02", "Ru 2.03 -1.99 -2.01", "Ru -0.71 2.75 -2.01"]}, "heaped": {"shape": "three-dimensional", "raised_atoms": 1, "distances_between_neighbours_ang": [2.38, 2.38, 2.38, 2.87, 2.87, 2.87], "each_atom's_nearest_in_the_slab_ang": ["Ru 3.88", "Ru 2.45, Ru 2.45, Ru 2.51", "Ru 2.45, Ru 2.45, Ru 2.51", "Ru 2.45, Ru 2.45, Ru 2.51"], "heights_over_the_clean_slab's_highest_atom_but_H_ang": [3.69, 1.98, 1.98, 1.98], "largest_move_of_a_slab_atom_but_H_ang": 0.19, "bader_charge_e": 1.32, "atoms'_Hirshfeld_moments_muB": [0.0, 0.0, 0.0, 0.0], "moment_of_the_cell_muB": 0.0, "work_function_eV": 3.91, "binding_within_the_cluster_lifted_off_and_frozen_eV": 5.56, "binding_of_that_frozen_cluster_to_the_slab_eV": 13.52, "distance_to_its_periodic_image_ang": 7.9, "atoms_from_its_middle_ang": ["Mo 0.00 0.00 1.28", "Mo -1.44 -0.83 -0.43", "Mo 0.00 1.66 -0.43", "Mo 1.44 -0.83 -0.43"], "nearest_slab_atoms_ang": ["Ru -1.41 0.81 -2.24", "Ru 1.41 0.81 -2.24", "Ru 0.00 -1.63 -2.24", "Ru -2.77 -1.60 -2.41", "Ru 2.77 -1.60 -2.41", "Ru 0.00 3.20 -2.41"]}}, "lone_adatom": {"binding_against_the_free_atom_eV": {"r²SCAN+rVV10": 5.05, "RPBE": 4.79, "PBEsol": 6.11}, "in_r²SCAN+rVV10": {"each_atom's_nearest_in_the_slab_ang": ["Ru 2.33, Ru 2.33, Ru 2.34"], "heights_over_the_clean_slab's_highest_atom_but_H_ang": [1.72], "largest_move_of_a_slab_atom_but_H_ang": 0.14, "bader_charge_e": 0.51, "atoms'_Hirshfeld_moments_muB": [0.0], "moment_of_the_cell_muB": 0.0, "work_function_eV": 4.48}}, "free_atom's_unpaired_electrons": {"r²SCAN+rVV10": 6.0, "RPBE": 6.0, "PBEsol": 6.0, "r²SCAN+rVV10 in VASP": 6.0}, "bulk_metal_cohesive_energy_eV": {"r²SCAN+rVV10": 5.99, "RPBE": 5.65, "PBEsol": 7.12}, "clean_slab_in_r²SCAN+rVV10": {"work_function_eV": 5.15}, "other_runs": "Those of the lone adatom, the clean slab and the other references are in this pair's record of two atoms, and each smaller cluster's in its own.", "run_times": ["search for a cluster's structures on the learned potential PET-MAD-S v1.6.0 (68 atoms): 295 s on 8 vCPUs (AMD EPYC).", "search for a cluster's structures on the learned potential PET-OMat-S v1.0.0 (68 atoms): 173 s on 8 vCPUs (Intel Xeon).", "r²SCAN+rVV10 points of a first look at a cluster (first steps chosen on PET-MAD-S v1.6.0, corrected to them), in our DFT code, 5 runs (68 atoms): 191 to 316 s each on 8 vCPUs (AMD EPYC).", "r²SCAN+rVV10 points of a first look at a cluster (first steps chosen on PET-OMat-S v1.0.0, corrected to them), in our DFT code, 4 runs (68 atoms): 190 to 303 s each on 8 vCPUs (AMD EPYC).", "r²SCAN+rVV10 points that relax a cluster (first steps chosen on PET-MAD-S v1.6.0, corrected to them), in our DFT code, 2 runs (68 atoms): 115 to 137 s each on 8 vCPUs (AMD EPYC).", "r²SCAN+rVV10 points that relax a cluster, with the search for lower states (first steps chosen on PET-MAD-S v1.6.0, corrected to them), in our DFT code, 2 runs (68 atoms): 774 to 1,150 s each on 16 vCPUs (AMD EPYC).", "RPBE points that relax a cluster, with the search for lower states (first steps chosen on PET-MAD-S v1.6.0, corrected to them), in our DFT code, 2 runs (68 atoms): 219 to 221 s each on 16 vCPUs (AMD EPYC).", "PBEsol points that relax a cluster, with the search for lower states (first steps chosen on PET-MAD-S v1.6.0, corrected to them), in our DFT code, 2 runs (68 atoms): 221 to 226 s each on 16 vCPUs (AMD EPYC).", "r²SCAN+rVV10 single points of a cluster lifted off its slab, with the search for lower states, in our DFT code, 2 runs (4 atoms): 243 to 300 s each on 8 vCPUs (AMD EPYC)."]}